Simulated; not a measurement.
{"series": "The wires of Re (hcp) along [2-1-10]", "what_changes": "the diameter, and with it the cross-section's shape and any surplus element", "about": "These values are gathered from the members' own records, and the series may have further members that aren't given here. A pair of members is compared in the methods that have both. The methods disagree on it if two put it in opposite orders, each by more than any stated margin, and it's otherwise too close to tell if one is within that margin. Signs are counted likewise. A percentage is null where the mean size is within the margin. Agreement between methods doesn't show that they're right.", "quantities": [{"quantity": "the ballistic conductance per area along [2-1-10], in 1/(fΩ m²)", "methods_and_checks": ["Plane-wave DFT in VASP, for perfect, free-standing cuts through the crystal, relaxed in r²SCAN in their shortest repeat, and scaled to each other method's lattice. PBEsol+SOC has spin–orbit coupling. Sizes are nominal. The ballistic conductance counts the open channels at 300 K, and isn't a resistivity. It hasn't been checked against measurements."], "members": [{"member": "0.45 nm, of Re3", "note": "It has moments in r²SCAN, unlike the bulk in these runs. r²SCAN tends to overestimate a metal's moments, so they may be too large or spurious. The methods differ by over half on the largest moment, which is part of their spread. In r²SCAN two starts ended in different states of the spins, and this is the lowest that we found.", "r²SCAN": 1.46, "PBEsol": 1.96, "RPBE": 1.91, "PBEsol+SOC": 1.94}, {"member": "0.64 nm, of Re6", "r²SCAN": 1.28, "PBEsol": 1.49, "RPBE": 1.33, "PBEsol+SOC": 1.37}, {"member": "0.74 nm, of Re8", "note": "An atom moved by 1.2 Å from the ideal cut, so this has partly rebuilt itself, and may no longer have the named faces or the crystal's packing.", "r²SCAN": 1.25, "PBEsol": 1.42, "RPBE": 1.3, "PBEsol+SOC": 1.18}, {"member": "0.97 nm, of Re14", "r²SCAN": 1.36, "PBEsol": 1.39, "RPBE": 1.34, "PBEsol+SOC": 1.25}, {"member": "1.25 nm, of Re23", "r²SCAN": 1.17, "PBEsol": 1.2, "RPBE": 1.16, "PBEsol+SOC": 1.07}], "agreement": {"margin": 0.03, "all methods": {"on_each_member's_sign": {"agree": 5, "disagree": 0}, "on_each_pair's_order": {"agree": 7, "disagree": 1, "too_close_to_tell": 2}}, "PBEsol against r²SCAN": {"on_each_member's_sign": {"agree": 5, "disagree": 0}, "on_each_pair's_order": {"agree": 7, "disagree": 1, "too_close_to_tell": 2}, "mean_difference": 0.188, "mean_absolute_difference_as_percent_of_the_mean_size": 14.4, "mean_absolute_difference_in_changes_between_members_as_percent_of_their_mean_size": 162.3}, "RPBE against r²SCAN": {"on_each_member's_sign": {"agree": 5, "disagree": 0}, "on_each_pair's_order": {"agree": 8, "disagree": 0, "too_close_to_tell": 2}, "mean_difference": 0.104, "mean_absolute_difference_as_percent_of_the_mean_size": 8.9, "mean_absolute_difference_in_changes_between_members_as_percent_of_their_mean_size": 144.9}, "PBEsol+SOC against r²SCAN": {"on_each_member's_sign": {"agree": 5, "disagree": 0}, "on_each_pair's_order": {"agree": 8, "disagree": 1, "too_close_to_tell": 1}, "mean_difference": 0.058, "mean_absolute_difference_as_percent_of_the_mean_size": 13.0, "mean_absolute_difference_in_changes_between_members_as_percent_of_their_mean_size": 198.6}}}, {"quantity": "the excess energy over the bulk and any surplus element, for the nominal surface, in J/m²", "methods_and_checks": ["Plane-wave DFT in VASP, for perfect, free-standing cuts through the crystal, relaxed in r²SCAN in their shortest repeat, and scaled to each other method's lattice. PBEsol+SOC has spin–orbit coupling. Sizes are nominal. The ballistic conductance counts the open channels at 300 K, and isn't a resistivity. It hasn't been checked against measurements."], "members": [{"member": "0.45 nm, of Re3", "note": "It has moments in r²SCAN, unlike the bulk in these runs. r²SCAN tends to overestimate a metal's moments, so they may be too large or spurious. The methods differ by over half on the largest moment, which is part of their spread. In r²SCAN two starts ended in different states of the spins, and this is the lowest that we found.", "r²SCAN": 3.83, "PBEsol": 4.03, "RPBE": 3.34}, {"member": "0.64 nm, of Re6", "r²SCAN": 3.54, "PBEsol": 3.78, "RPBE": 3.1}, {"member": "0.74 nm, of Re8", "note": "An atom moved by 1.2 Å from the ideal cut, so this has partly rebuilt itself, and may no longer have the named faces or the crystal's packing.", "r²SCAN": 3.57, "PBEsol": 3.77, "RPBE": 3.12}, {"member": "0.97 nm, of Re14", "r²SCAN": 3.46, "PBEsol": 3.64, "RPBE": 3.03}, {"member": "1.25 nm, of Re23", "r²SCAN": 3.4, "PBEsol": 3.59, "RPBE": 2.98}], "agreement": {"margin": 0.03, "all methods": {"on_each_member's_sign": {"agree": 5, "disagree": 0}, "on_each_pair's_order": {"agree": 9, "disagree": 0, "too_close_to_tell": 1}}, "PBEsol against r²SCAN": {"on_each_member's_sign": {"agree": 5, "disagree": 0}, "on_each_pair's_order": {"agree": 9, "disagree": 0, "too_close_to_tell": 1}, "mean_difference": 0.202, "mean_absolute_difference_as_percent_of_the_mean_size": 5.7, "mean_absolute_difference_in_changes_between_members_as_percent_of_their_mean_size": 13.4}, "RPBE against r²SCAN": {"on_each_member's_sign": {"agree": 5, "disagree": 0}, "on_each_pair's_order": {"agree": 9, "disagree": 0, "too_close_to_tell": 1}, "mean_difference": -0.446, "mean_absolute_difference_as_percent_of_the_mean_size": 12.5, "mean_absolute_difference_in_changes_between_members_as_percent_of_their_mean_size": 16.5}}}]}